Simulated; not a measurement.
{"step": "Mo(NH2)F3* + H* → Mo(NH2)F2* + HF*", "face": "β-Mo₂N(001)", "method": "r²SCAN+rVV10 single points in two plane-wave PAW programs, our DFT code and VASP 6.6.1 (at 600 eV, mostly on its GW or hard potentials, with real-space projectors and from a rough start in RPBE), on a saddle and the minima on its two sides, as rev-vdW-DF2 made them from a learned potential's path. They share the slab of 108 atoms, the k-mesh and the smearing. Both values are without spin, so that they can be compared. rev-vdW-DF2 found no moment at the saddle, though r²SCAN may have a lower, magnetic state. The minima needn't be the lowest states of the reactants and products, and a star marks what is adsorbed. This tests the programs, and says nothing of the functional's own error.", "bonded": {"before": "Mo to 4 Mo; F to 1 Mo (×2); N to 1 Mo; H to 1 Mo", "top": "Mo to 4 Mo; F to 1 Mo (×2); N to 1 Mo", "after": "Mo to 4 Mo; F to 1 Mo (×3); N to 1 Mo"}, "top_above_the_minimum_before_it_eV": {"our DFT code": 1.882, "VASP": 1.885, "difference": "0.003 eV, 0.2% of their mean size"}, "top_above_the_minimum_after_it_eV": {"our DFT code": 0.31, "VASP": 0.309, "difference": "0.001 eV, 0.3% of their mean size"}, "run_times": ["r²SCAN+rVV10 single point on a slab in our DFT code, with a search for lower electronic states, 3 runs (116 atoms): 213 to 385 s each on 16 vCPUs (AMD EPYC, Intel Xeon)."]}